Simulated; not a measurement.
{"material": "Fdd2 PdF₄(110) on I4/mmm Sr₂ZnN₂(110)", "family": "junctions of semiconductors and insulators", "design": {"substrate": "Sr2ZnN2", "film": "PdF4", "fit": 1}, "method": "Our DFT code. r²SCAN+rVV10 with PAW at 480 eV and a dipole correction, on two stoichiometric slabs that meet at one interface, in vacuum. A metal's slab is about 12 Å thick, and another's about 18 to 22 Å, or less in the densest crystals. The learned potential PET-MAD, with D3, thins the strained film, relaxes each slab's far face, and searches the placings of a few stored endings. It moves a magnetic metal, and some other magnets, only as a whole, and those thin as a usual metal does. For up to three pairs of endings, DFT then relaxes up to 6 Å on each side of the interface, with the rest of the film rigid, and the same atoms of each slab alone. The values are those of the pair with the highest work of separation less the cost of its two cuts, which is the potential's less what the bare slabs gain in DFT. Band edges are the unstrained bulk crystals' in HSE06, plus spin–orbit shifts from r²SCAN in VASP where an element is as heavy as Cu (in a magnet, only with Se, Br, Te or I). They are lined up by the atoms' potentials in each slab's middle, and followed to the interface along any field there. Where a metal's carriers enter r²SCAN's own bands, they are read just behind the relaxed atoms. The crystals were relaxed once beforehand in VASP's r²SCAN+rVV10, and PET-MAD ranked their faces.", "check_against_measurements": {"summary": "The valence offsets were compared with published measurements on 103 pairs, whatever face was measured, and the conduction offsets on 40, many of them derived from measured gaps. They were 0.91 and 0.93 eV off (root mean square). Half of the valence offsets were within 0.38 eV, but 19 missed by over 1 eV, and the worst by 3.9 eV. Sorted afterwards, those with a face that is said to be made neutral by a partly filled plane, or with a warning of a field, did no better than predicting no change, and those with a gap of over 6 eV were about 1.2 eV off. The work and the dipole are unchecked. About a fifth of the library was added after this comparison: most of its magnets, ordered alloys and semimetals, every crystal of over 24 atoms, and those with Pr, Nd or a noble gas.", "properties": {"valence offset": {"bar": "missed, with a mean error in a change of 0.92 eV, against a bar of 0.35 and 1.76 for predicting no change", "least_change_taken_as_resolved": "0.95 eV"}, "conduction offset": {"bar": "missed, with a mean error in a change of 0.70 eV, against a bar of 0.35 and 1.42 for predicting no change", "least_change_taken_as_resolved": "0.95 eV"}}}, "known_limit": "Our DFT code often warns that a k-mesh, which is shifted off Γ, lacks the crystal's symmetry. For 107 bulk crystals with that warning, the HSE06 gaps were within 0.1 eV of VASP's. Its effect on the slabs is untested.", "no_result": "In the learned potential PET-MAD the two crystals' atoms mix at once, so the search found no abrupt interface.", "run_times": ["HSE06 band edges of a bulk crystal in our DFT code, 2 runs (5 to 10 atoms): 6 to 19 s each on 16 vCPUs (AMD EPYC, Intel Xeon).", "r²SCAN+rVV10 potentials and edges of a bulk crystal in our DFT code, 2 runs (5 to 10 atoms): 4 to 9 s each on 16 vCPUs (AMD EPYC)."]}